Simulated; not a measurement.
{"material": "Os", "structure_type": "hcp", "space_group": "P6_3/mmc (194)", "method": "Plane-wave PAW DFT in our DFT code, on a perfect, fully ordered crystal. r²SCAN, PBEsol and RPBE each relaxed it at 0 K within its space group, and searched its primitive cell for a lower electronic or magnetic state. Each keeps its own lattice. The main method is r²SCAN, whose lattice and moments any further method takes, with no such search. Spin–orbit coupling is left out unless it's named. The values are thermal means at 295 K over the interpolated bands' Fermi surface, of both spins. ρλ is the resistivity times the mean free path if every state has the same path, and at equal specularity and reflection a lower one usually means that walls and grain boundaries cost less. Its mean is that of the mean conductivity. The ballistic conductance is per area of the named plane. Sheets are counted in the double-zone scheme where the space group sticks bands together. VASP's values are at 0 K, by linear tetrahedra on its own bands. A separate HSE06 run did search for a lower state, and the doubts give its result. These values have no lab check of their own.", "conventional_cell_by_method": {"r²SCAN": {"a_A": 2.738, "c_A": 4.3175}, "PBEsol": {"a_A": 2.7287, "c_A": 4.3083}, "RPBE": {"a_A": 2.7639, "c_A": 4.3605}}, "primitive_cell_in_r²SCAN": {"vectors_A": [[2.738, 0.0, 0.0], [-1.369, 2.3712, 0.0], [0.0, 0.0, 4.3175]], "fractional_sites": [["Os", 0.3333, 0.6667, 0.75], ["Os", 0.6667, 0.3333, 0.25]]}, "by_method": {"r²SCAN": {"rho_lambda_1e-16_ohm_m2": {"along a": 6.52, "along c": 4.36, "mean": 5.6}, "ballistic_conductance_1e15_S_m2": {"(0001)": 1.43, "(10-10)": 1.12, "(11-20)": 1.17, "(10-11)": 1.33, "mean over all planes": 1.34}, "area_of_both_spins_per_A2": 54.6, "mean_speed_1e5_m_s": 8.47, "states_per_eV_and_atom": 0.572}, "PBEsol": {"rho_lambda_1e-16_ohm_m2": {"along a": 6.4, "along c": 4.33, "mean": 5.52}, "ballistic_conductance_1e15_S_m2": {"(0001)": 1.44, "(10-10)": 1.14, "(11-20)": 1.19, "(10-11)": 1.35, "mean over all planes": 1.36}, "area_of_both_spins_per_A2": 55.4, "mean_speed_1e5_m_s": 8.28, "states_per_eV_and_atom": 0.588}, "RPBE": {"rho_lambda_1e-16_ohm_m2": {"along a": 6.6, "along c": 4.43, "mean": 5.67}, "ballistic_conductance_1e15_S_m2": {"(0001)": 1.41, "(10-10)": 1.11, "(11-20)": 1.16, "(10-11)": 1.31, "mean over all planes": 1.32}, "area_of_both_spins_per_A2": 53.9, "mean_speed_1e5_m_s": 7.89, "states_per_eV_and_atom": 0.624}, "r²SCAN with spin–orbit coupling": {"rho_lambda_1e-16_ohm_m2": {"along a": 6.9, "along c": 4.5, "mean": 5.86}, "ballistic_conductance_1e15_S_m2": {"(0001)": 1.37, "(10-10)": 1.07, "(11-20)": 1.1, "(10-11)": 1.28, "mean over all planes": 1.28}, "area_of_both_spins_per_A2": 52.2, "mean_speed_1e5_m_s": 7.96, "states_per_eV_and_atom": 0.58}, "LAK": {"rho_lambda_1e-16_ohm_m2": {"along a": 6.82, "along c": 4.4, "mean": 5.76}, "ballistic_conductance_1e15_S_m2": {"(0001)": 1.4, "(10-10)": 1.07, "(11-20)": 1.13, "(10-11)": 1.29, "mean over all planes": 1.3}, "area_of_both_spins_per_A2": 53.0, "mean_speed_1e5_m_s": 8.52, "states_per_eV_and_atom": 0.551}, "TASK": {"rho_lambda_1e-16_ohm_m2": {"along a": 6.44, "along c": 4.33, "mean": 5.54}, "ballistic_conductance_1e15_S_m2": {"(0001)": 1.44, "(10-10)": 1.13, "(11-20)": 1.19, "(10-11)": 1.35, "mean over all planes": 1.35}, "area_of_both_spins_per_A2": 55.2, "mean_speed_1e5_m_s": 8.88, "states_per_eV_and_atom": 0.552}, "HSE06": {"rho_lambda_1e-16_ohm_m2": {"along a": 6.78, "along c": 4.38, "mean": 5.74}, "ballistic_conductance_1e15_S_m2": {"(0001)": 1.41, "(10-10)": 1.08, "(11-20)": 1.13, "(10-11)": 1.3, "mean over all planes": 1.31}, "area_of_both_spins_per_A2": 53.3, "mean_speed_1e5_m_s": 9.62, "states_per_eV_and_atom": 0.49}, "r²SCAN in VASP": {"rho_lambda_1e-16_ohm_m2": {"along a": 6.56, "along c": 4.38, "mean": 5.63}, "ballistic_conductance_1e15_S_m2": {"(0001)": 1.43, "(10-10)": 1.11, "(11-20)": 1.17, "(10-11)": 1.32, "mean over all planes": 1.33}, "area_of_both_spins_per_A2": 54.3, "mean_speed_1e5_m_s": 8.46, "states_per_eV_and_atom": 0.571}}, "mean_rho_lambda": {"range_across_methods_as_percent_of_their_mean": 5.9, "over_copper's_in_the_same_functional": {"r²SCAN": 0.851, "PBEsol": 0.847, "RPBE": 0.82, "r²SCAN with spin–orbit coupling": 0.89, "LAK": 0.874, "TASK": 0.843, "HSE06": 0.871, "r²SCAN in VASP": 0.857}}, "sheets_in_r²SCAN_at_0_K_with_at_least_1_percent_of_the_area": [{"copies": 1, "form": "open", "percent_of_the_area": 45.0, "mean_speed_1e5_m_s": 8.28}, {"copies": 1, "form": "closed, around electrons", "percent_of_the_area": 28.0, "mean_speed_1e5_m_s": 8.57}, {"copies": 1, "form": "closed, around electrons", "percent_of_the_area": 23.0, "mean_speed_1e5_m_s": 8.35}, {"copies": 6, "form": "closed, around holes", "percent_of_the_area": 4.2, "mean_speed_1e5_m_s": 10.3}], "percent_of_the_projected_states_within_0.1_eV_of_the_Fermi_level_in_r²SCAN": {"Os s": 2, "Os p": 4, "Os d": 93}, "notes_on_the_results": {"doubts": ["In HSE06 the program warned of a possible lower state, with a gap or unpaired spins, though true metals can get that warning too. A search of the primitive cell found none."]}, "run_times": ["r²SCAN relaxation of the crystal, with a search for lower electronic states, in our DFT code (2 atoms): 29 s on 16 vCPUs (AMD EPYC).", "PBEsol relaxation of the crystal, with a search for lower electronic states, in our DFT code (2 atoms): 20 s on 32 vCPUs (AMD EPYC).", "RPBE relaxation of the crystal, with a search for lower electronic states, in our DFT code (2 atoms): 26 s on 32 vCPUs (AMD EPYC).", "r²SCAN Fermi surface, in our DFT code (2 atoms): 10 s on 16 vCPUs (AMD EPYC).", "PBEsol Fermi surface, in our DFT code (2 atoms): 7 s on 16 vCPUs (AMD EPYC).", "RPBE Fermi surface, in our DFT code (2 atoms): 10 s on 16 vCPUs (AMD EPYC).", "r²SCAN with spin–orbit coupling Fermi surface, in our DFT code (2 atoms): 21 s on 16 vCPUs (AMD EPYC).", "LAK Fermi surface, in our DFT code (2 atoms): 9 s on 16 vCPUs (AMD EPYC).", "TASK Fermi surface, in our DFT code (2 atoms): 8 s on 16 vCPUs (AMD EPYC).", "HSE06 Fermi surface, in our DFT code (2 atoms): 16 s on 16 vCPUs (AMD EPYC).", "HSE06 Fermi surface after a search for lower electronic states, in our DFT code (2 atoms): 34 s on 16 vCPUs (AMD EPYC)."]}